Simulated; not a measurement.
{"property": "local vibrational modes of a defect", "host": "wurtzite BeO", "formula": "BeO", "defect": "B on a site of Be paired with Li on a site of Be", "symbol": "B_Be–Li_Be", "charge": "0", "space_group_of_the_host": "P6_3mc", "series": ["Local modes of B on a site of Be paired with another defect, in wurtzite BeO", "Local modes of B_Be–Li_Be in wurtzite BeO, by charge", "Local modes of B_Be–Li_Be(0) across hosts"], "method": "Every value is calculated by DFT, and not measured, in the plane-wave PAW program VASP 6.6.1, and is in the meta-GGA r²SCAN unless it's under another method's name. The cell has 104 sites, on the lattice of r²SCAN in our DFT code, with one mean-value k-point, a cutoff of 500 eV and the PAW files B_GW, Be, Li_sv_GW and O_GW_new. Each run began with a rough one in PBEsol. The form and spin that it starts from were the lowest at this charge in HSE06, in a search of many sites, shapes and spins in our DFT code, on an earlier build, in which this charge is stable for some Fermi levels. That leaves out states whose carrier spreads into the host's bands. Such a search misses a lower form in about 4% of cases. r²SCAN relaxed that start, and moved each light atom (B#1 and Li#2) by ±0.02 Å along three axes. The other force constants began as the perfect supercell's in r²SCAN, with guessed springs for new bonds. Those that a local mode needs were then calculated, by further moves along it, until at least 95% of it lay along calculated moves. That analysis is by our own code. To compare methods, the screened hybrid HSE06 and the GGAs PBEsol and RPBE were each set to relax the defect in that cell, and to move one light atom there along its stiffest axis. All keep that one lattice. Each method's own would change its values. There is no dispersion term, spin–orbit coupling, temperature or zero-point expansion of the lattice.", "lab_check": "For modes of heavier atoms, r²SCAN passed a check against 45 measured lines in semiconductors, with none in an oxide. It found no mode for one. Its harmonic values of the rest were 2.0% off on average and 9% at worst, and its changes between defects in one host were 8% off, with the right sign in 269 of the 270 that were over 3%. HSE06 was about 2% off, and PBEsol and RPBE 3 to 4% too low. Over both H and heavier atoms, 45 isotope shifts were 4.6% off. Most of the measured lines were read in abstracts, reviews and tables, and no mode in a gap of the host's bands was among them.", "known_error": "In 95 defects in oxides, nitrides and other crystals with wide gaps, a cell of about twice this size changed local modes by 0.5% on average and 2.6% at most, but for one that relaxed otherwise. A 2×2×2 k-mesh changed those of about 120 defects by 0.2% on average and 3% at most. Harder PAW files at 950 eV changed 115 defects' modes by 0.5% on average and 7% at most. Moving every atom changed three defects' by at most 0.2%. A mode near a band's edge can count as local in one cell and not in another, and one can be missed if it's weakly localised, above all in a gap, or if it lies mostly on a displaced neighbour. Under 1,000 cm⁻¹ HSE06's values, which come from its forces, are now and then rough. ", "definitions": "A local mode here lies outside the perfect crystal's phonon bands (over 1% above their top, or in a gap and 2.5% clear of them), and has at least 30% of its kinetic energy on the light atoms and their neighbours. The defect's other atoms may have modes of their own, which are given apart, and only where they were calculated and lie over 2% above the bands. The point group is that of the atoms within about 3 Å of the defect, to 0.05 Å. Modes that it makes degenerate are given as one, at their mean, since the cell's shape and its k-points can split them, and can lower the point group too. Wavenumbers are harmonic unless they're called anharmonic, and are for each element's commonest isotope. Whether a mode shows in infrared absorption or Raman scattering isn't calculated. A light atom's force constants and own wavenumbers are with every other atom held, along its three principal axes, and aren't lines of a spectrum. Its quartiles are those of the wavenumbers among which its kinetic energy along that axis is shared once all atoms move. Inside the host's bands these are rough, since they rest mostly on the perfect crystal's force constants, and are no sharp lines. A small v is a vacancy.", "structure_in_r²SCAN": {"shape": "One B lies on a 4-fold site of Be, with 4 O at 1.45 to 1.52 Å. One Li lies on a 4-fold site of Be, with 4 O at 1.80 to 1.84 Å. Those two atoms are 2.68 Å apart.", "point_group": "Cs", "atoms_Å": {"B#1": "0.000 0.000 0.000", "Li#2": "1.379 -0.796 2.158", "O#3": "-0.095 0.053 1.451", "O#4": "0.024 1.421 -0.533", "O#5": "1.248 -0.721 -0.489", "O#6": "-1.224 -0.730 -0.537", "O#7": "1.369 -2.501 1.592", "O#8": "2.850 0.066 1.590", "O#9": "1.371 -0.794 3.967"}, "largest_force_left_eV/Å": 0.009}, "electrons_in_r²SCAN": {"net_spin_μB": 0, "least_gap_within_one_spin_at_the_k_point_eV": 8.97, "energies_of_other_net_spins_above_it_unrelaxed_eV": {"2 μB": 9.1}}, "top_of_the_host's_phonon_bands_in_r²SCAN": "1090 cm⁻¹, from the force constants of a perfect cell of 224 sites. Those lack the long-range field of the longest longitudinal optical waves, which may lie higher, or in a gap. Without that field a gap among the optical bands can also close, and a mode in it then isn't listed.", "local_modes": "In r²SCAN none was found about B#1 and Li#2, whose motion is shared among the host's own modes, or only weakly localised.", "light_atoms_in_r²SCAN": [{"atom": "B#1", "neighbours_Å": {"O#3": 1.455, "O#4": 1.518, "O#5": 1.522, "O#6": 1.523}, "principal_axes": [{"axis": "-0.08 0.02 1.00", "force_constant_eV/Å²": 32.9, "own_wavenumber_cm⁻¹": 902, "quartiles_cm⁻¹": [700, 970, 1090]}, {"axis": "0.34 0.94 0.01", "force_constant_eV/Å²": 26.6, "own_wavenumber_cm⁻¹": 811, "quartiles_cm⁻¹": [660, 740, 940]}, {"axis": "0.94 -0.34 0.08", "force_constant_eV/Å²": 25.6, "own_wavenumber_cm⁻¹": 795, "quartiles_cm⁻¹": [650, 740, 930]}]}, {"atom": "Li#2", "neighbours_Å": {"O#7": 1.796, "O#8": 1.797, "O#9": 1.809, "O#3": 1.843}, "principal_axes": [{"axis": "0.52 0.85 -0.04", "force_constant_eV/Å²": 10.9, "own_wavenumber_cm⁻¹": 651, "quartiles_cm⁻¹": [510, 710, 730]}, {"axis": "0.26 -0.20 -0.94", "force_constant_eV/Å²": 9.99, "own_wavenumber_cm⁻¹": 622, "quartiles_cm⁻¹": [460, 660, 710]}, {"axis": "0.81 -0.49 0.33", "force_constant_eV/Å²": 9.33, "own_wavenumber_cm⁻¹": 601, "quartiles_cm⁻¹": [470, 620, 680]}]}], "own_wavenumber_of_B#1_along_its_stiffest_axis": {"by_method_cm⁻¹": {"r²SCAN": 902, "HSE06": 920, "PBEsol": 900, "RPBE": 896, "r²SCAN on a shifted 2×2×2 k-mesh": 902}, "methods'_range_as_%_of_their_mean": 2.6}, "bonds_by_method_Å": {"B#1–O#3": {"r²SCAN": 1.455, "HSE06": 1.453, "PBEsol": 1.456, "RPBE": 1.459, "r²SCAN on a shifted 2×2×2 k-mesh": 1.454}, "mean from Li#2 to O#7, O#8, O#9 and O#3": {"r²SCAN": 1.811, "HSE06": 1.815, "PBEsol": 1.81, "RPBE": 1.808, "r²SCAN on a shifted 2×2×2 k-mesh": 1.811}}, "host_crystal": {"primitive_cell_Å": ["2.6907 0.0000 0.0000", "-1.3454 2.3303 0.0000", "0.0000 0.0000 4.3706"], "supercell_matrices": {"104 sites": [[-1, -4, 0], [-3, 1, 0], [-1, -2, -2]]}}, "run_times": ["r²SCAN relaxation, force constants and local modes, in VASP, in the small cell (104 atoms): 2,315 s on 16 vCPUs (AMD EPYC).", "HSE06 relaxation and displacements, in VASP, in the small cell (104 atoms): 1,061 s on 16 vCPUs (AMD EPYC).", "PBEsol relaxation and displacements, in VASP, in the small cell (104 atoms): 215 s on 16 vCPUs (Intel Xeon).", "RPBE relaxation and displacements, in VASP, in the small cell (104 atoms): 312 s on 16 vCPUs (AMD EPYC).", "r²SCAN relaxation and displacements, in VASP, in the small cell, on a 2×2×2 k-mesh (104 atoms): 1,102 s on 16 vCPUs (Intel Xeon).", "r²SCAN single point at another spin, in VASP, in the small cell (104 atoms): 171 s on 16 vCPUs (AMD EPYC)."]}